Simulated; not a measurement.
{"reaction": "MoBr4 + CH3 → MoBr3 + CH3Br", "what": "Abstraction in the gas: CH3 takes Br from Mo.", "about": "One reaction of two uncharged molecules in the gas. The first is a precursor for atomic layer or chemical vapour deposition, a fragment of one or the product of its earlier exchanges, and the other a co-reactant, etchant, by-product or radical that it may meet. Such reactions run where doses overlap, and are only analogues of those on a surface. The reaction was listed by rule, so the same pair may react faster in another way, and its molecules may never have been made. Each is taken as a monomer, though some, such as BH3 and many of Al's, dimerise. Formulas show which atoms are joined, and no multiple bonds.", "method": {"program": "PySCF 2.15.1, in Gaussian basis sets with density fitting. Elements beyond Kr have scalar-relativistic core potentials, and lighter ones no relativity.", "search": "The learned potential OrbMol-v2 searched each molecule's shapes, conformers and spins. It sought the path from random guesses with the bonds half made, and by drawing the free molecules together, and followed each saddle down on both sides. Isomers of one complex are taken to interconvert freely.", "structures": "The lowest few forms of each molecule and the lowest path's saddles were relaxed in ωB97X-D3(BJ), in def2-TZVP with def2-SVP on C and H. So were that path's intermediates, and the reactants' complex and the deepest one where the potential binds them by over 34 kJ/mol, in one whole spin. That functional also gave the harmonic vibrations (by finite differences), the dipoles, the Mayer bond orders and the Hirshfeld charges, whose free atoms are spherical, spin-restricted Hartree–Fock ones.", "energies": "Single points on those structures in def2-TZVPD, with no counterpoise correction. ωB97M-V is the main method, and each molecule has the spin that is lowest in it. Open shells are unrestricted, and so is a singlet saddle, pair's complex or molecule with a partly filled d shell, where ωB97X-D3(BJ) finds that lower. Those states were tested for stability only in that functional, from which the others start. The d⁰ molecules of Cr, Ru and Os were tested too, unless a doubt says otherwise, but are taken as open shells only where all four functionals prefer that by 8 kJ/mol or more, since exact exchange favours it. Other singlet molecules are restricted and untested. r²SCAN has no exact exchange, and usually puts barriers too low. Spin–orbit coupling is left out, but for the levels of free O, OH and halogen atoms, which are from separate first-order PBE0 runs in our DFT code.", "CCSD(T)": "On restricted Hartree–Fock orbitals with a frozen core, in def2-TZVPP, plus MP2's change on going to def2-QZVPP. It isn't extrapolated to a complete basis. Transition metals' outer s and p shells, and the d shells of Ga to Br and In to I, are correlated in these valence bases with no counterpoise correction, which overbinds their saddles and complexes (by up to 26 kJ/mol, or 39%, in a few tests in MP2).", "thermal_terms": "Ideal gases at 1 bar, of rigid rotors with unscaled harmonic vibrations, each in one conformer. The entropy of modes under about 100 cm⁻¹ is damped by Grimme's formula. All the methods share these terms.", "rates": "Transition-state theory from the free reactants over each saddle, with Eckart's tunnelling. That is in series with their meeting, as hard spheres 5 Å across, and with the products' parting, by detailed balance with such a meeting (or for a single product, with its falling apart at kT/h). They're forward rates, in the limit of high pressure, with any complex in a steady state. An error of 10 kJ/mol changes one eightfold at 300 °C. The shared entropies' error can be tenfold too, and isn't in the spread."}, "known_errors": ["Against measurements on small molecules, ωB97M-V missed three of our five marks. Its reaction enthalpies are off by 7 kJ/mol on average (8%) in 27 cases with no transition metal, which passed, and by 20 (24%) in 14 with one, which missed. Its 16 rates of abstraction are off threefold on average, which passed. Its 12 other rates are off twentyfold, and their changes between like cases by 106%, which missed. The worst are its only two of transition metals: Ti(NMe2)4 with NH3 is ten million times too slow, for no known reason, and Fe(CO)4 with H2, which changes spin, 20,000 times too fast. Its 20 activation energies are off by 7 kJ/mol (42%), which missed. In that order CCSD(T), which lacks that Ti case, is off by 6%, 16%, elevenfold, eightfold and 21%. Four more cases have no calculated rate. Nearly all the rates are of silanes and germanes, and none is of Mo, W, Ru, Rh or Ir, nor of an exchange between centres, a silylation, an addition to an oxo or a transfer of O.", "In 47 random cases with a rate, most of them small, a separate search from other random starts gave one over ten times higher in 1 (2%), by 300,000 times, and over ten times lower in 2.", "DFT refines only the potential's lowest saddle for a stage, unless that fails. "], "molecules": {"MoBr4": {"spin": "triplet", "other_spins_over_it_kJ_mol": {"singlet, as one determinant that mixes spins (⟨S²⟩ is 1.00 in ωB97M-V), so the pure spin's gap can be twice this": {"ωB97M-V": 33.7, "PW6B95-D3(BJ)": 31.6, "PBE0-D3(BJ)": 34.6, "r²SCAN-D4": 41.5}}, "reacting_bonds": ["Mo–Br 2.36 Å, order 1.17"], "charges_e": ["Mo +0.49"], "dipole_D": 0.0, "symmetry_number": 12}, "CH3": {"spin": "doublet", "dipole_D": 0.0, "symmetry_number": 6}, "MoBr3": {"spin": "quartet", "charges_e": ["Mo +0.47"], "dipole_D": 0.01, "symmetry_number": 6}, "CH3Br": {"spin": "singlet", "reacting_bonds": ["C–Br 1.93 Å, order 1.00"], "charges_e": ["C -0.10"], "dipole_D": 1.89, "symmetry_number": 3}}, "reaction_enthalpy_at_298_K_kJ_mol": {"ωB97M-V": -33.2, "PW6B95-D3(BJ)": -9.9, "PBE0-D3(BJ)": -11.5, "r²SCAN-D4": 18.6, "CCSD(T)": -16.7, "range": "51.8 kJ/mol, 288% of their mean size", "signs": "differ"}, "of_which_zero_point_kJ_mol": 17.7, "reaction_entropy_at_298_K_J_mol_K": 18.0, "ωB97M-V_reaction_free_energy_at_1_bar_kJ_mol": {"100 °C": -40.3, "200 °C": -42.3, "300 °C": -44.2, "400 °C": -46.0}, "paths": [{"whole_spin": "quartet", "tries": 192, "path": "The lowest found. A lower one may exist.", "stages": [{"saddle_between": "the reactants' complex and the products' complex, by descents in DFT", "imaginary_mode_cm-1": "380i", "enthalpy_over_the_free_reactants_at_298_K_kJ_mol": {"ωB97M-V": 24.8, "PW6B95-D3(BJ)": 14.0, "PBE0-D3(BJ)": 11.3, "r²SCAN-D4": 11.4, "range": "13.5 kJ/mol, 88% of their mean size", "signs": "agree"}, "of_which_zero_point_kJ_mol": 9.9, "entropy_at_298_K_J_mol_K": -107.9, "parting": ["Mo–Br 2.45 Å, order 0.95"], "forming": ["C–Br 2.38 Å, order 0.41"], "other_bonds_between_the_two": ["Mo–C 4.83 Å, order 0.13"], "charge_on_the_first_reactants_atoms_e": -0.1, "spin_on_them": 2.39, "structure_Å": "Mo 0.00 0.00 0.00; Br 0.60 -0.03 2.37; Br -2.10 1.09 -0.19; Br 1.71 1.19 -1.13; Br -0.11 -2.25 -0.72; C 1.18 -0.08 4.68; H 1.53 0.95 4.81; H 1.94 -0.86 4.67; H 0.22 -0.33 5.12"}], "lowest_complexes_found": [{"what": "the products' complex", "enthalpy_over_the_free_reactants_at_298_K_kJ_mol": {"ωB97M-V": -67.7, "PW6B95-D3(BJ)": -45.6, "PBE0-D3(BJ)": -47.1, "r²SCAN-D4": -12.8, "range": "54.9 kJ/mol, 127% of their mean size", "signs": "agree"}, "entropy_at_298_K_J_mol_K": -121.8, "parting": ["Mo–Br 2.70 Å, order 0.46"], "forming": ["C–Br 1.94 Å, order 0.95"], "charge_on_the_first_reactants_atoms_e": -0.14, "spin_on_them": 2.98}]}], "rates": {"°C": [100, 200, 300, 400], "log10_rate_constant_cm3_per_molecule_and_s": {"ωB97M-V": [-15.6, -14.8, -14.3, -13.9], "PW6B95-D3(BJ)": [-14.1, -13.6, -13.3, -13.1], "PBE0-D3(BJ)": [-13.7, -13.3, -13.1, -12.9], "r²SCAN-D4": [-13.8, -13.4, -13.1, -12.9], "range": [1.9, 1.5, 1.2, 1.0]}, "ωB97M-V_log10_chance_per_collision": [-6.4, -5.7, -5.2, -4.8], "ωB97M-V_limited_at_300_°C_by": "a saddle", "ωB97M-V_tunnelling_factor_at_the_highest_saddle": [1.1, 1.1, 1.0, 1.0]}, "run_times": ["search over shapes, conformers and spins, with the learned potential OrbMol-v2, 4 runs (4 to 5 atoms): 13 to 17 s each on 4 vCPUs (AMD EPYC).", "ωB97X-D3(BJ) relaxations and vibrations, and single points in four functionals, in PySCF, 2 runs (4 to 5 atoms): 1,526 to 6,673 s each on 16 vCPUs (AMD EPYC, Intel Xeon).", "ωB97X-D3(BJ) relaxations and vibrations, and single points in four functionals, in PySCF, 2 runs (4 to 5 atoms): 17 to 45 s each on 4 vCPUs (AMD EPYC).", "search for a reaction's path, with the learned potential OrbMol-v2, 2 runs (9 atoms): 92 to 224 s each on 16 vCPUs (AMD EPYC).", "ωB97X-D3(BJ) saddle search and vibrations, and single points in four functionals, in PySCF (9 atoms): 4,138 s on 8 vCPUs (Intel Xeon).", "ωB97X-D3(BJ) relaxation of a complex, its vibrations, and single points in four functionals, in PySCF (9 atoms): 1,983 s on 8 vCPUs (Intel Xeon).", "CCSD(T) in a triple-zeta basis, and MP2 in that and a quadruple-zeta one, in PySCF (5 atoms): 3,244 s on 32 vCPUs (Intel Xeon).", "CCSD(T) in a triple-zeta basis, and MP2 in that and a quadruple-zeta one, in PySCF, 2 runs (4 to 5 atoms): 11 to 26 s each on 4 vCPUs (AMD EPYC).", "CCSD(T) in a triple-zeta basis, and MP2 in that and a quadruple-zeta one, in PySCF (4 atoms): 1,719 s on 16 vCPUs (AMD EPYC)."]}